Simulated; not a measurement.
{"formula": "Ti4Mo5", "space_group": "C2/m", "property": "plasma frequency and Fermi velocity", "method": {"name": "r²SCAN", "program": "The DFT code and BoltzTraP2 26.3.1", "known_error": "In our tests on 28 metals, its plasma frequencies missed the measured ones by 13% in the median and were mostly too high, most of all in the magnets Fe and FeSn, at 1.7 and 2.6 times the measured."}, "notes": ["BoltzTraP2 interpolated the bands from 8451 irreducible k-points. The sums over the Fermi surface are at 300 K, without spin–orbit coupling. The plasma frequency is Drude's, unscreened. All electrons are taken to have one mean free path λ, which isn't calculated. Correlations that make electrons heavier are left out."], "structure": {"cell": {"a": 9.587, "b": 4.45, "c": 8.243, "beta": 125.77}, "sites": [["Ti", "4i", 0.3224, 0, 0.3327], ["Ti", "4i", 0.4385, 0, 0.7766], ["Mo", "2a", 0, 0, 0], ["Mo", "4i", 0.0975, 0, 0.4394], ["Mo", "4i", 0.2153, 0, 0.8936]], "relaxed_in": "r²SCAN", "starting_structure": "a guess, made by putting other elements into another crystal's structure, and relaxing or resizing it with learned potentials"}, "values": {"plasma_frequency_eV": 3.63, "rms_fermi_velocity_1e5_m_per_s": 2.76, "resistivity_times_mean_free_path_1e-16_ohm_m2": 11.6, "lowest_plasma_frequency_eV": 3.41, "highest_plasma_frequency_eV": 3.96, "resistivity_times_mean_free_path_along_best_axis_1e-16_ohm_m2": 9.73, "resistivity_times_mean_free_path_along_worst_axis_1e-16_ohm_m2": 12.9}, "ground_state": {"method": "r²SCAN", "program": "dft", "energy_above_hull_meV_per_atom": 7, "magnetic_order": "none"}, "notes_on_the_results": {"notes": ["The plasma frequency is 3.96 eV at 6° from [10−1], 3.49 at 5° from [101] and 3.41 along b, with a root mean square of 3.63. On their own k-mesh, these sums have 1.05 states per eV and atom at the Fermi level.", "The resistivity times λ is 9.73 × 10⁻¹⁶ Ω m² at 7° from [10−1], 12.7 at 4° from [101] and 12.9 along b, with a harmonic mean of 11.6."]}, "run_times": {"this_property": ["r²SCAN single point with band energies, 16 runs (9 atoms, 324 k-points): from 11 s (bands at 163 k-points) to 35 s (bands at 1,408 k-points) on 16 vCPUs (AMD EPYC), summing to 5.3 min.", "BoltzTraP2, band interpolation and Boltzmann transport, 4 runs (9 atoms, 8 bands): from 5 s (163 irreducible k-points) to 76 s (3,162 irreducible k-points) on 4 vCPUs (AMD EPYC), summing to 96 s.", "BoltzTraP2, band interpolation and Boltzmann transport (9 atoms, 8 bands, 8,451 irreducible k-points): 3.2 min on 32 vCPUs (AMD EPYC).", "Together these used 3.3 vCPU-hours."]}}